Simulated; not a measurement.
{"series": "A film of wurtzite Al₀.₆₇Sc₀.₃₃N (0001), 8 cation planes thick, at the polar bulk's lattice, between two like electrodes, polarised upwards, with one N vacancy in the layer of cation plane 4", "what_changes": "both electrodes", "about": "These values are gathered from the members' own records, and the series may have further members that aren't given here. A pair of members is compared in the methods that have both. The methods disagree on it if two put it in opposite orders, each by more than any stated margin, and it's otherwise too close to tell if one is within that margin. Signs are counted likewise. A percentage is null where the mean size is within the margin. Agreement between methods doesn't show that they're right.", "quantities": [{"quantity": "the energy to make the defect, in eV, against half of N₂", "methods_and_checks": ["Each is a shorted, periodic stack at 0 K, relaxed in r²SCAN+rVV10 in VASP from one domain, with interfaces that the learned potential PET-MAD proposed. The other methods are single points on that structure. The electrodes are strained onto the film, by amounts and in cells that can differ between members. An alloy is one ordered arrangement. A stack with an electrode of pure Fe, Co or Ni has collinear spin, and any other has no spin, even if it's magnetic. A defect can trade electrons with the electrodes, and a charged one is then a sheet of charge, which can cost more than a dilute one would. These energies have no measured values to be checked against. Faces of nearly the same energy can have very different barriers, and the search can miss a lower one. Between HfO₂, Hf₀.₅Zr₀.₅O₂ and ZrO₂ on one electrode, beyond the usual shift between those films, 30% of the barriers differed by over 0.25 eV (14% of their mean), and the worst by 2.5 eV, which can reverse the change on switching. So such a difference may come from the face that was found, and not from the film or electrode."], "members": [{"member": "Al(111)", "note": "There is one in 55 Å², and the emptied site is 6.8 Å above the bottom cation plane. Its cell has 55 Å², with an electrode strained by up to 1%. It has doubts on a distorted electrode.", "r²SCAN+rVV10": 4.96, "PBEsol": 4.41, "LDA": 4.84, "RPBE": 3.93}, {"member": "Mo(110)", "note": "There is one in 83 Å², and the emptied site is 7.0 Å above the bottom cation plane. Its cell has 83 Å², with an electrode strained by up to 4%.", "r²SCAN+rVV10": 4.77, "PBEsol": 4.29, "LDA": 4.76, "RPBE": 3.66}, {"member": "Pt(111)", "note": "There is one in 55 Å², and the emptied site is 7.1 Å above the bottom cation plane. Its cell has 55 Å², with an electrode strained by up to 2%.", "r²SCAN+rVV10": 4.09, "PBEsol": 3.66, "LDA": 4.09, "RPBE": 3.11}, {"member": "Ti-ended TiN(111)", "note": "There is one in 55 Å², and the emptied site is 7.0 Å above the bottom cation plane. Its cell has 55 Å², with an electrode strained by up to 6%.", "r²SCAN+rVV10": 4.97, "PBEsol": 4.41, "LDA": 4.88, "RPBE": 3.83}], "agreement": {"margin": 0.05, "all methods": {"on_each_member's_sign": {"agree": 4, "disagree": 0}, "on_each_pair's_order": {"agree": 5, "disagree": 0, "too_close_to_tell": 1}}, "PBEsol against r²SCAN+rVV10": {"on_each_member's_sign": {"agree": 4, "disagree": 0}, "on_each_pair's_order": {"agree": 5, "disagree": 0, "too_close_to_tell": 1}, "mean_difference": -0.505, "mean_absolute_difference_as_percent_of_the_mean_size": 10.8, "mean_absolute_difference_in_changes_between_members_as_percent_of_their_mean_size": 16.3}, "LDA against r²SCAN+rVV10": {"on_each_member's_sign": {"agree": 4, "disagree": 0}, "on_each_pair's_order": {"agree": 5, "disagree": 0, "too_close_to_tell": 1}, "mean_difference": -0.055, "mean_absolute_difference_as_percent_of_the_mean_size": 1.2, "mean_absolute_difference_in_changes_between_members_as_percent_of_their_mean_size": 15.5}, "RPBE against r²SCAN+rVV10": {"on_each_member's_sign": {"agree": 4, "disagree": 0}, "on_each_pair's_order": {"agree": 5, "disagree": 0, "too_close_to_tell": 1}, "mean_difference": -1.06, "mean_absolute_difference_as_percent_of_the_mean_size": 22.7, "mean_absolute_difference_in_changes_between_members_as_percent_of_their_mean_size": 19.8}}}]}